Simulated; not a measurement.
{"formula": "FrGa3I8", "space_group": "C2/m", "property": "Bader charges", "method": {"name": "r²SCAN+rVV10, with Bader's analysis of the density", "program": "our DFT code", "known_error": "In our tests on over 100 crystals, our DFT code's and VASP's mean charges of an element differed by 0.01 e in the median, and by about 0.3 e at most, in perchlorates, where our DFT code's match a calculation with all the electrons."}, "notes": ["Sites are numbered by element in the order of the structure's list, and are given only where an element's atoms differ by 0.05 e or more.", "A Bader charge is not an oxidation state: in a salt it's usually smaller, and in an alloy it also counts how the atoms share the space.", "Our own script averages the atoms' charges, and gives any maximum of the density on a bond between two like atoms of a non-metal or metalloid to those atoms.", "The values leave out spin–orbit coupling.", "The remaining notes are on the crystal's structure and ground state.", "Nearly all the compounds of Fr from which the hull is built are copies of like elements' compounds, so a missing competing phase is likelier than usual.", "The gap of a halide in r²SCAN+rVV10 is typically 25 to 35% too narrow, by our tests."], "values": {"mean_charges_e": {"Fr": 0.86, "Ga": 0.9, "I": -0.45}, "charges_of_unlike_sites_e": {"Ga1": 0.58, "Ga2": 1.06, "I1": -0.4, "I2": -0.47, "I3": -0.45}, "mean_basin_volumes_Å3": {"Fr": 47.3, "Ga": 18.5, "I": 51.7}}, "structure": {"cell": {"a": 11.866, "b": 8.409, "c": 11.179, "beta": 100.93}, "sites": [["Fr", "2a", 0, 0, 0], ["Ga", "2c", 0, 0, 0.5], ["Ga", "4i", 0.416, 0, 0.7197], ["I", "4i", 0.2722, 0, 0.5198], ["I", "4i", 0.328, 0, 0.9121], ["I", "8j", 0.0498, 0.2572, 0.7255]], "relaxed_in": "r²SCAN+rVV10", "starting_structure": "a guess, made by putting other elements into another crystal's structure, with its cell estimated from like compounds, by learned potentials and a fit to DFT's volumes"}, "ground_state": {"method": "r²SCAN+rVV10", "program": "our DFT code", "energy_above_hull_meV_per_atom": 52, "magnetic_order": "none"}, "notes_on_the_results": {"notes": ["The basins leave out 6% of the cell, where the density is under 0.001 electrons per bohr³."]}, "run_times": {"this_property": ["Our DFT code, r²SCAN+rVV10 single point with Bader charges (12 atoms, 75 k-points): 34 s on 16 vCPUs (Intel Xeon)."]}}